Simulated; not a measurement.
{"reaction": "Mo(CH2CHCH2)Cp(CO)2 + Al(CH3)3 → Mo(CH2CHCH2)(CH3)(CO)2 + Al(CH3)2Cp", "what": "Exchange of ligands in the gas: Cp on Mo changes places with CH3 on the Al of Al(CH3)3.", "abbreviations": {"Cp": "cyclopentadienyl, C5H5", "CH2CHCH2": "allyl"}, "about": "One reaction of two uncharged molecules in the gas. The first is a precursor for atomic layer or chemical vapour deposition, a fragment of one or the product of its earlier exchanges, and the other a co-reactant, etchant, by-product or radical that it may meet. Such reactions run where doses overlap, and are only analogues of those on a surface. The reaction was listed by rule, so the same pair may react faster in another way, and its molecules may never have been made. Each is taken as a monomer, though some, such as BH3 and many of Al's, dimerise. Formulas show which atoms are joined, and no multiple bonds.", "method": {"program": "PySCF 2.15.1, in Gaussian basis sets with density fitting. Elements beyond Kr have scalar-relativistic core potentials, and lighter ones no relativity.", "search": "The learned potential OrbMol-v2 searched each molecule's shapes, conformers and spins. It sought the path from random guesses with the bonds half made, and by drawing the free molecules together, and followed each saddle down on both sides. Isomers of one complex are taken to interconvert freely.", "structures": "The lowest few forms of each molecule and the lowest path's saddles were relaxed in ωB97X-D3(BJ), in def2-TZVP with def2-SVP on C and H. So were that path's intermediates, and the reactants' complex and the deepest one where the potential binds them by over 34 kJ/mol, in one whole spin. That functional also gave the harmonic vibrations (by finite differences), the dipoles, the Mayer bond orders and the Hirshfeld charges, whose free atoms are spherical, spin-restricted Hartree–Fock ones. A structure that is marked as repeated is ωB97X-V's instead, as are its vibrations.", "energies": "Single points on those structures in def2-TZVPD, with no counterpoise correction. ωB97M-V is the main method, and each molecule has the spin that is lowest in it. Open shells are unrestricted, and so is a singlet saddle, pair's complex or molecule with a partly filled d shell, where ωB97X-D3(BJ) finds that lower. Those states were tested for stability only in that functional, from which the others start. The d⁰ molecules of Cr, Ru and Os were tested too, unless a doubt says otherwise, but are taken as open shells only where all four functionals prefer that by 8 kJ/mol or more, since exact exchange favours it. Other singlet molecules are restricted and untested. r²SCAN has no exact exchange, and usually puts barriers too low. Spin–orbit coupling is left out, but for the levels of free O, OH and halogen atoms, which are from separate first-order PBE0 runs in our DFT code.", "thermal_terms": "Ideal gases at 1 bar, of rigid rotors with unscaled harmonic vibrations, each in one conformer. The entropy of modes under about 100 cm⁻¹ is damped by Grimme's formula. All the methods share these terms.", "rates": "Transition-state theory from the free reactants over each saddle, with Eckart's tunnelling. That is in series with their meeting, as hard spheres 5 Å across, and with the products' parting, by detailed balance with such a meeting (or for a single product, with its falling apart at kT/h). They're forward rates, in the limit of high pressure, with any complex in a steady state. An error of 10 kJ/mol changes one eightfold at 300 °C. The shared entropies' error can be tenfold too, and isn't in the spread."}, "known_errors": ["Against measurements on small molecules, ωB97M-V missed three of our five marks. Its reaction enthalpies are off by 7 kJ/mol on average (8%) in 27 cases with no transition metal, which passed, and by 20 (24%) in 14 with one, which missed. Its 16 rates of abstraction are off threefold on average, which passed. Its 12 other rates are off twentyfold, and their changes between like cases by 106%, which missed. The worst are its only two of transition metals: Ti(NMe2)4 with NH3 is ten million times too slow, for no known reason, and Fe(CO)4 with H2, which changes spin, 20,000 times too fast. Its 20 activation energies are off by 7 kJ/mol (42%), which missed. In that order CCSD(T), which lacks that Ti case, is off by 6%, 16%, elevenfold, eightfold and 21%. Four more cases have no calculated rate. Nearly all the rates are of silanes and germanes, and none is of Mo, W, Ru, Rh or Ir, nor of an exchange between centres, a silylation, an addition to an oxo or a transfer of O.", "In 47 random cases with a rate, most of them small, a separate search from other random starts gave one over ten times higher in 1 (2%), by 300,000 times, and over ten times lower in 2.", "DFT refines only the potential's lowest saddle for a stage, unless that fails. "], "molecules": {"Mo(CH2CHCH2)Cp(CO)2": {"spin": "singlet", "reacting_bonds": ["Mo–C 2.29 Å, order 0.44; summed over that group's 5 donor atoms, 1.94"], "charges_e": ["Mo +0.38"], "dipole_D": 3.95, "symmetry_number": 1}, "Al(CH3)3": {"spin": "singlet", "reacting_bonds": ["Al–C 1.96 Å, order 1.05"], "dipole_D": 0.01, "symmetry_number": 6}, "Mo(CH2CHCH2)(CH3)(CO)2": {"spin": "singlet", "reacting_bonds": ["Mo–C 2.10 Å, order 1.00"], "charges_e": ["Mo +0.50"], "dipole_D": 4.06, "symmetry_number": 1}, "Al(CH3)2Cp": {"spin": "singlet", "reacting_bonds": ["Al–C 2.26 Å, order 0.42; summed over that group's 5 donor atoms, 1.88"], "charges_e": ["Al +0.50"], "dipole_D": 0.93, "symmetry_number": 1}}, "reaction_enthalpy_at_298_K_kJ_mol": {"ωB97M-V": 220.4, "PW6B95-D3(BJ)": 210.9, "PBE0-D3(BJ)": 208.2, "r²SCAN-D4": 200.6, "range": "19.8 kJ/mol, 9% of their mean size", "signs": "agree"}, "of_which_zero_point_kJ_mol": -6.8, "reaction_entropy_at_298_K_J_mol_K": 33.1, "ωB97M-V_reaction_free_energy_at_1_bar_kJ_mol": {"100 °C": 207.8, "200 °C": 204.0, "300 °C": 200.1, "400 °C": 196.0}, "paths": [{"whole_spin": "singlet", "tries": 192, "path": "The lowest found. A lower one may exist.", "stages": [{"imaginary_mode_cm-1": "143i", "enthalpy_over_the_free_reactants_at_298_K_kJ_mol": {"ωB97M-V": 147.4, "PW6B95-D3(BJ)": 132.7, "PBE0-D3(BJ)": 141.9, "r²SCAN-D4": 136.5, "range": "14.7 kJ/mol, 11% of their mean size", "signs": "agree"}, "of_which_zero_point_kJ_mol": 6.2, "entropy_at_298_K_J_mol_K": -201.8, "parting": ["Mo–C 2.42 Å, order 0.33; summed over that group's 5 donor atoms, 1.11", "Al–C 2.00 Å, order 0.89"], "forming": ["Mo–C 2.85 Å, order 0.23", "Al–C 2.36 Å, order 0.29; summed over that group's 5 donor atoms, 0.41"], "charge_on_the_first_reactants_atoms_e": 0.19, "structure_Å": "Mo 0.00 0.00 0.00; C -0.07 2.26 0.42; H -0.48 2.81 -0.44; H -0.47 2.58 1.39; C 1.24 1.76 0.35; H 1.85 1.66 1.24; C 1.66 1.23 -0.91; H 2.62 0.70 -0.95; H 1.42 1.78 -1.82; C 0.07 -0.20 2.41; H -0.10 0.82 2.77; C 1.32 -0.76 2.06; H 2.29 -0.28 2.12; C 1.11 -2.16 1.81; H 1.92 -2.90 1.79; C -0.27 -2.43 2.00; H -0.75 -3.40 1.87; C -0.92 -1.22 2.29; H -1.99 -1.09 2.48; C -1.75 0.76 -0.30; O -2.80 1.21 -0.46; C -0.07 -0.05 -1.95; O -0.12 -0.07 -3.10; Al 1.05 -2.94 -0.41; C 1.23 -4.86 0.00; H 0.50 -5.24 0.73; H 1.10 -5.45 -0.93; H 2.24 -5.11 0.38; C -0.84 -2.55 -0.96; H -0.92 -2.60 -2.06; H -1.53 -1.76 -0.64; H -1.30 -3.47 -0.55; C 2.62 -2.13 -1.28; H 3.25 -1.56 -0.58; H 3.25 -2.94 -1.69; H 2.37 -1.46 -2.12"}, {"repeated": "So it was repeated in ωB97X-V, which gave any structure and vibrations here.", "no_barrier": "On the potential the free products can fall together into an intermediate with both the old and the new bonds with no barrier. ωB97X-V single points at 21 places on that approach, from +5 to -109 kJ/mol over those molecules in their lowest spins (with the zero of the first run), show none over 4 kJ/mol, though one between two of them wouldn't show, and that functional and basis tend to bind more than ωB97M-V does."}], "lowest_complexes_found": [{"what": "the reactants' complex", "enthalpy_over_the_free_reactants_at_298_K_kJ_mol": {"ωB97M-V": -49.2, "PW6B95-D3(BJ)": -50.8, "PBE0-D3(BJ)": -49.6, "r²SCAN-D4": -54.4, "range": "5.2 kJ/mol, 10% of their mean size", "signs": "agree"}, "entropy_at_298_K_J_mol_K": -175.9, "parting": ["Mo–C 2.29 Å, order 0.45; summed over that group's 5 donor atoms, 2.00", "Al–C 1.98 Å, order 1.04"], "forming": ["Mo–C 4.43 Å, order 0.00", "Al–C 4.19 Å, order 0.00"], "other_bonds_between_the_two": ["O–Al 2.10 Å, order 0.34"], "charge_on_the_first_reactants_atoms_e": 0.26}, {"what": "an intermediate with both the old and the new bonds", "enthalpy_over_the_free_reactants_at_298_K_kJ_mol": {"ωB97M-V": 91.5, "PW6B95-D3(BJ)": 76.4, "PBE0-D3(BJ)": 79.0, "r²SCAN-D4": 74.2, "range": "17.3 kJ/mol, 22% of their mean size", "signs": "agree"}, "entropy_at_298_K_J_mol_K": -207.8, "parting": ["Mo–C 2.55 Å, order 0.40; summed over that group's 5 donor atoms, 0.61", "Al–C 2.03 Å, order 0.76"], "forming": ["Mo–C 2.51 Å, order 0.38", "Al–C 2.09 Å, order 0.61; summed over that group's 5 donor atoms, 0.90"], "other_bonds_between_the_two": ["Mo–Al 2.68 Å, order 0.24", "Mo–C 2.56 Å, order 0.32"], "charge_on_the_first_reactants_atoms_e": 0.08}]}], "rates": {"°C": [100, 200, 300, 400], "log10_rate_constant_cm3_per_molecule_and_s": {"ωB97M-V": [-38.7, -32.9, -29.8, -27.6], "PW6B95-D3(BJ)": [-37.4, -31.5, -28.5, -26.5], "PBE0-D3(BJ)": [-37.2, -32.3, -29.3, -27.2], "r²SCAN-D4": [-36.3, -31.7, -28.8, -26.7], "range": [2.4, 1.4, 1.3, 1.1]}, "ωB97M-V_log10_chance_per_collision": [-29.2, -23.5, -20.4, -18.2], "ωB97M-V_limited_at_300_°C_by": "a saddle", "ωB97M-V_tunnelling_factor_at_the_highest_saddle": [1.0, 1.0, 1.0, 1.0]}, "run_times": ["search over shapes, conformers and spins, with the learned potential OrbMol-v2, 4 runs (13 to 23 atoms): 26 to 249 s each on 4 vCPUs (AMD EPYC).", "ωB97X-D3(BJ) relaxations and vibrations, and single points in four functionals, in PySCF, 3 runs (17 to 23 atoms): 802 to 2,942 s each on 8 vCPUs (AMD EPYC, Intel Xeon).", "ωB97X-D3(BJ) relaxations and vibrations, and single points in four functionals, in PySCF (13 atoms): 320 s on 4 vCPUs (AMD EPYC).", "search for a reaction's path, with the learned potential OrbMol-v2, 2 runs (36 atoms): 1,781 to 4,596 s each on 16 vCPUs (AMD EPYC, Intel Xeon).", "ωB97X-D3(BJ) saddle search and vibrations, and single points in four functionals, in PySCF (36 atoms): 8,348 s on 16 vCPUs (AMD EPYC).", "ωB97X-D3(BJ) single points along a path, and a saddle search from its top, in PySCF (36 atoms): 39,683 s on 16 vCPUs (Intel Xeon).", "ωB97X-V single points along a path, in PySCF (36 atoms): 5,953 s on 32 vCPUs (AMD EPYC).", "ωB97X-D3(BJ) relaxation of a complex, its vibrations, and single points in four functionals, in PySCF, 2 runs (36 atoms): 9,593 to 12,084 s each on 16 vCPUs (AMD EPYC, Intel Xeon)."]}